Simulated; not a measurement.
{"material": "P6₃mc InN(10-10) on P2₁/c SrNb₂O₆(101)", "family": "junctions of semiconductors and insulators", "design": {"substrate": "SrNb2O6", "film": "InN", "fit": 1}, "method": "One abrupt interface between two stoichiometric slabs in vacuum, at 0 K, with the film strained to the substrate. Indices are on the axes of each space group's standard setting. Each crystal was relaxed beforehand in r²SCAN+rVV10 in VASP. The learned potential PET-MAD ranked its faces and endings, and with D3 chose the arrangement, and but for magnetic metals and some other magnets set the film's thinning and inner displacements and each slab's far face, which DFT holds as they are. r²SCAN+rVV10 in our DFT code (PAW, 480 eV, dipole correction) relaxed up to 6 Å on each side of the interface, and the same atoms of each slab alone, for up to three pairs of endings. The values are those of the pair with the highest work of separation less the cost of its two cuts, which is the potential's less what the bare slabs gain in DFT. Band edges are those of the unstrained bulk crystals in HSE06, plus any spin–orbit shift from r²SCAN in VASP, lined up by the atoms' potentials in each slab's middle, and followed to the interface along any field there.", "check_against_measurements": {"summary": "The valence offsets were compared with published measurements on 103 pairs, whatever face was measured, and the conduction offsets on 40, many of them derived from measured gaps. They were 0.91 and 0.93 eV off (root mean square). Half of the valence offsets were within 0.38 eV, but 19 missed by over 1 eV, and the worst by 3.9 eV. Sorted afterwards, those with a face that is said to be made neutral by a partly filled plane, or with a warning of a field, did no better than predicting no change, and those with a gap of over 6 eV were about 1.2 eV off. The work and the dipole are unchecked. About a fifth of the library was added after this comparison: most of its magnets, ordered alloys and semimetals, every crystal of over 24 atoms, and those with Pr, Nd or a noble gas.", "properties": {"valence offset": {"bar": "missed, with a mean error in a change of 0.92 eV, against a bar of 0.35 and 1.76 for predicting no change", "least_change_taken_as_resolved": "0.95 eV"}, "conduction offset": {"bar": "missed, with a mean error in a change of 0.70 eV, against a bar of 0.35 and 1.42 for predicting no change", "least_change_taken_as_resolved": "0.95 eV"}}}, "warnings": ["Only those faces of SrNb₂O₆ that have small cells were tried, so it may have one of lower energy.", "Nothing tests how far the two crystals would react in time, or whether this interface could be grown. Other faces, endings or oxygen contents can give very different values."], "caution": "Some of these results are doubtful; see the notes after them.", "substrate": {"formula": "SrNb2O6", "space_group": "P2_1/c", "lattice_lengths_A": [7.688, 5.586, 11.003], "face": "(101)", "cells_in_the_ending": 1, "outer_planes_before_relaxing": "O, O₂ at 0.6 Å, Nb₂O₂ at 1.0 Å, SrO at 1.5 Å (the cut goes through a plane of O₂, and leaves it partly filled, with O)", "on_the_relaxed_bare_face": "each element's outermost atom lies at a depth of 0.0 Å for O, 1.4 Å for Sr and 1.5 Å for Nb", "hse06_gap_eV": 4.51, "r2scan_rvv10_gap_without_spin_orbit_coupling_eV": 3.51, "spin_orbit_coupling_included": true, "bare_ionisation_energy_eV": 8.46, "bare_electron_affinity_eV": 3.95}, "film": {"formula": "InN", "space_group": "P6_3mc", "lattice_lengths_A": [3.54, 3.54, 5.723], "face": "(10-10)", "cells_in_the_ending": 1, "outer_planes_before_relaxing": "InN, InN at 1.0 Å", "on_the_relaxed_bare_face": "each element's outermost atom lies at a depth of 0.0 Å for N and 0.3 Å for In", "note": "The lattice lengths are the unstrained crystal's, and the bare levels the strained film's.", "hse06_gap_eV": 0.68, "r2scan_rvv10_gap_without_spin_orbit_coupling_eV": 0.04, "spin_orbit_coupling_included": true, "bare_ionisation_energy_eV": 5.94, "bare_electron_affinity_eV": 5.26}, "fit": "4 cells of InN(10-10) on 1 of SrNb₂O₆(101), with [0001] along [010], in 75.2 Å² and 236 atoms; the film is strained by −2.4% and −4.9% in the plane and +3.5% along its normal", "values": {"valence_offset_eV": 2.29, "conduction_offset_eV": -1.53, "work_of_separation_J_per_m2": 1.65, "shortest_distance_across_A": 2.06, "interface_dipole_eV": -0.23, "alignment": "straddling (type I), with the lower conduction edge in InN and the higher valence edge in InN"}, "standard_errors": {}, "definitions": {"valence_offset_eV": "The film's valence edge less the substrate's.", "conduction_offset_eV": "The film's conduction edge less the substrate's.", "work_of_separation_J_per_m2": "The energy to part the interface into two relaxed slabs, with the film still strained.", "shortest_distance_across_A": "The shortest distance between an atom of the substrate and one of the film.", "interface_dipole_eV": "How far joining raises the film's levels against the substrate's, from where a common vacuum level puts them."}, "search": ["the learned potential PET-MAD, with D3's dispersion, relaxed 32 placings, and has a work of separation of 1.50 J/m² for this one", "SrNb₂O₆ ends, before relaxing and in one cell of its face, in O, O₂ at 0.6 Å, Nb₂O₂ at 1.0 Å, SrO at 1.5 Å (the cut goes through a plane of O₂, and leaves it partly filled, with O)", "InN ends, before relaxing and in one cell of its face, in InN, InN at 1.0 Å"], "other_endings": [], "bonding": "shortest distance across 2.06 Å (In–O, the film's atom first); contacts within 1.17 times their covalent radii and 0.7 Å of both atoms' shortest: In–O 5.3 per nm² at 2.06–2.15 Å, N–Nb 2.7 per nm² at 2.11–2.26 Å, N–Sr 1.3 per nm² at 2.67 Å", "structure": {"cell_A": [[5.586, 0.0, 0.0], [0.0, 13.462, 0.0], [0.0, 0.0, 57.6]], "symbols": "O O O O Nb O Nb Sr O O Sr Nb O Nb O O O O O O O O Nb O Nb Sr O O Sr Nb O Nb O O O O O O O O Nb O Nb Sr O O Sr Nb O Nb O O O O O O O O Nb O Nb Sr O O Sr Nb O Nb O O O O O O O O Nb O Nb Sr O O Sr Nb O Nb O O O O O O O O Nb O Nb Sr O O Sr Nb O Nb O O O O In N In N In N In N In N In N In N In N In N In N In N In N In N In N In N In N In N In N In N In N In N In N In N In N In N In N In N In N In N In N In N In N In N In N In N In N In N In N In N In N In N In N In N In N In N In N In N In N In N In N In N In N In N In N In N In N In N In N In N In N In N In N In N In N", "substrate_atoms": 108, "positions_from_the_learned_potential_A": [[3.03, 0.46, 6.99], [4.66, 6.92, 7.41], [0.66, 4.1, 7.84], [3.69, 10.93, 7.93], [2.61, 1.32, 8.43], [1.75, 8.81, 8.02], [0.17, 7.81, 8.5], [2.81, 5.28, 8.41], [3.66, 2.92, 8.49], [0.7, 1.45, 8.68], [5.27, 12.52, 8.93], [2.9, 9.95, 9.16], [4.67, 8.91, 9.5], [5.56, 3.25, 9.23], [0.96, 6.52, 9.56], [3.14, 0.13, 9.75], [1.52, 11.08, 9.86], [4.48, 4.79, 10.17], [1.3, 3.92, 10.43], [3.95, 11.17, 10.66], [2.47, 8.63, 10.95], [4.81, 2.1, 11.05], [0.23, 5.6, 11.34], [0.78, 13.23, 11.27], [2.58, 12.29, 11.36], [0.18, 9.73, 11.69], [4.84, 7.16, 11.79], [2.07, 6.02, 11.97], [3.04, 3.6, 12.15], [5.39, 0.97, 12.37], [3.58, 13.45, 12.46], [2.94, 7.65, 12.44], [2.0, 11.12, 12.71], [5.4, 4.56, 12.81], [1.23, 2.04, 13.08], [4.02, 9.25, 13.4], [1.57, 8.47, 13.5], [4.36, 2.21, 13.83], [0.18, 13.16, 14.09], [3.59, 6.59, 14.2], [2.64, 10.11, 14.43], [2.01, 4.27, 14.46], [0.19, 3.32, 14.49], [2.6, 0.67, 14.78], [3.55, 11.69, 14.96], [0.76, 10.55, 15.09], [5.39, 8.1, 15.26], [2.99, 5.45, 15.55], [4.8, 4.5, 15.59], [5.43, 12.12, 15.61], [0.8, 2.18, 15.85], [2.98, 9.07, 15.96], [1.57, 6.56, 16.22], [4.36, 0.3, 16.54], [1.22, 12.99, 16.64], [4.02, 6.73, 16.97], [2.61, 4.22, 17.23], [4.79, 11.11, 17.34], [0.15, 1.17, 17.57], [0.78, 8.79, 17.6], [2.6, 7.84, 17.63], [0.2, 5.19, 17.92], [4.83, 2.74, 18.1], [2.04, 1.6, 18.23], [2.99, 12.62, 18.41], [5.39, 9.97, 18.69], [3.58, 9.02, 18.73], [2.95, 3.18, 18.76], [2.0, 6.7, 18.99], [5.4, 0.13, 19.1], [1.23, 11.08, 19.36], [4.02, 4.82, 19.68], [1.57, 4.04, 19.79], [4.36, 11.25, 20.11], [0.16, 8.74, 20.37], [3.58, 2.17, 20.5], [2.62, 5.66, 20.72], [2.04, 13.28, 20.77], [0.21, 12.36, 20.74], [2.63, 9.67, 21.05], [3.55, 7.23, 21.27], [0.7, 6.1, 21.37], [5.35, 3.67, 21.54], [3.0, 1.04, 21.86], [4.85, 0.1, 21.82], [5.43, 7.7, 21.87], [0.88, 11.22, 22.12], [2.84, 4.61, 22.23], [1.49, 2.05, 22.49], [4.42, 9.32, 22.89], [1.29, 8.51, 22.83], [3.93, 2.34, 23.26], [2.98, 13.4, 23.66], [4.68, 6.81, 23.76], [0.28, 10.19, 23.77], [0.56, 4.3, 23.87], [2.44, 3.34, 23.96], [0.1, 0.72, 24.11], [4.96, 11.7, 24.43], [2.34, 10.63, 24.4], [2.86, 8.19, 24.8], [5.2, 5.52, 24.93], [3.45, 4.54, 24.91], [3.05, 12.18, 25.06], [1.65, 2.33, 25.31], [0.48, 9.16, 25.29], [1.18, 6.31, 25.64], [1.46, 12.91, 25.74], [3.31, 2.15, 50.26], [1.31, 2.15, 50.61], [0.72, 0.47, 49.5], [4.19, 0.47, 49.39], [3.5, 3.84, 47.31], [1.37, 3.84, 47.4], [0.74, 2.15, 46.26], [4.18, 2.15, 46.23], [3.51, 2.16, 44.2], [1.37, 2.16, 44.21], [0.72, 0.47, 43.07], [4.17, 0.48, 43.06], [3.51, 3.84, 41.02], [1.37, 3.84, 41.03], [0.72, 2.16, 39.9], [4.17, 2.16, 39.89], [3.51, 2.16, 37.85], [1.37, 2.16, 37.86], [0.72, 0.47, 36.73], [4.17, 0.48, 36.71], [3.51, 3.84, 34.67], [1.37, 3.84, 34.69], [0.72, 2.16, 33.55], [4.17, 2.16, 33.54], [3.56, 2.16, 31.46], [1.42, 2.15, 31.55], [0.71, 0.49, 30.44], [4.15, 0.45, 30.33], [3.73, 3.79, 28.1], [1.6, 3.78, 28.39], [0.81, 2.15, 27.27], [4.32, 2.05, 27.07], [3.31, 5.52, 50.26], [1.31, 5.51, 50.61], [0.72, 3.83, 49.5], [4.19, 3.83, 49.39], [3.5, 7.2, 47.31], [1.37, 7.2, 47.4], [0.74, 5.52, 46.26], [4.18, 5.52, 46.23], [3.51, 5.52, 44.2], [1.37, 5.52, 44.21], [0.72, 3.84, 43.07], [4.17, 3.84, 43.06], [3.51, 7.2, 41.02], [1.37, 7.21, 41.03], [0.72, 5.52, 39.9], [4.17, 5.52, 39.89], [3.51, 5.52, 37.85], [1.37, 5.52, 37.86], [0.72, 3.84, 36.73], [4.17, 3.84, 36.71], [3.51, 7.2, 34.67], [1.37, 7.21, 34.69], [0.72, 5.52, 33.55], [4.17, 5.52, 33.54], [3.56, 5.47, 31.48], [1.42, 5.5, 31.53], [0.79, 3.81, 30.4], [4.24, 3.83, 30.28], [3.58, 7.17, 28.34], [1.44, 7.37, 28.51], [0.92, 5.58, 27.63], [4.45, 5.57, 27.09], [3.31, 8.88, 50.26], [1.31, 8.88, 50.61], [0.72, 7.2, 49.5], [4.19, 7.2, 49.39], [3.5, 10.57, 47.31], [1.37, 10.57, 47.4], [0.74, 8.88, 46.26], [4.18, 8.88, 46.23], [3.51, 8.89, 44.2], [1.37, 8.89, 44.21], [0.72, 7.2, 43.07], [4.17, 7.21, 43.06], [3.51, 10.57, 41.02], [1.37, 10.57, 41.03], [0.72, 8.89, 39.9], [4.17, 8.89, 39.89], [3.51, 8.89, 37.85], [1.37, 8.89, 37.86], [0.72, 7.2, 36.73], [4.17, 7.21, 36.71], [3.51, 10.57, 34.67], [1.37, 10.57, 34.69], [0.72, 8.89, 33.55], [4.17, 8.89, 33.54], [3.51, 8.89, 31.49], [1.37, 8.94, 31.55], [0.73, 7.22, 30.51], [4.19, 7.19, 30.4], [3.34, 10.52, 28.28], [1.21, 10.58, 28.36], [0.43, 8.87, 27.36], [3.92, 8.85, 27.17], [3.31, 12.25, 50.26], [1.31, 12.24, 50.61], [0.72, 10.56, 49.5], [4.19, 10.56, 49.39], [3.5, 0.47, 47.31], [1.37, 0.47, 47.4], [0.74, 12.25, 46.26], [4.18, 12.25, 46.23], [3.51, 12.25, 44.2], [1.37, 12.25, 44.21], [0.72, 10.57, 43.07], [4.17, 10.57, 43.06], [3.51, 0.47, 41.02], [1.37, 0.47, 41.03], [0.72, 12.25, 39.9], [4.17, 12.25, 39.89], [3.51, 12.25, 37.85], [1.37, 12.25, 37.86], [0.72, 10.57, 36.73], [4.17, 10.57, 36.71], [3.51, 0.47, 34.67], [1.37, 0.47, 34.69], [0.72, 12.25, 33.55], [4.17, 12.25, 33.54], [3.49, 12.26, 31.49], [1.35, 12.25, 31.53], [0.64, 10.58, 30.42], [4.09, 10.58, 30.32], [3.49, 0.51, 28.25], [1.37, 0.46, 28.44], [0.45, 12.29, 27.43], [3.93, 12.22, 27.01]], "relaxed_positions_A": [[3.03, 0.46, 6.99], [4.66, 6.92, 7.41], [0.66, 4.1, 7.84], [3.69, 10.93, 7.93], [2.61, 1.32, 8.43], [1.75, 8.81, 8.02], [0.17, 7.81, 8.5], [2.81, 5.28, 8.41], [3.66, 2.92, 8.49], [0.7, 1.45, 8.68], [5.27, 12.52, 8.93], [2.9, 9.95, 9.16], [4.67, 8.91, 9.5], [5.56, 3.25, 9.23], [0.96, 6.52, 9.56], [3.14, 0.13, 9.75], [1.52, 11.08, 9.86], [4.48, 4.79, 10.17], [1.3, 3.92, 10.43], [3.95, 11.17, 10.66], [2.47, 8.63, 10.95], [4.81, 2.1, 11.05], [0.23, 5.6, 11.34], [0.78, 13.23, 11.27], [2.58, 12.29, 11.36], [0.18, 9.73, 11.69], [4.84, 7.16, 11.79], [2.07, 6.02, 11.97], [3.04, 3.6, 12.15], [5.39, 0.97, 12.37], [3.58, 13.45, 12.46], [2.94, 7.65, 12.44], [2.0, 11.12, 12.71], [5.4, 4.56, 12.81], [1.23, 2.04, 13.08], [4.02, 9.25, 13.4], [1.57, 8.47, 13.5], [4.36, 2.21, 13.83], [0.18, 13.16, 14.09], [3.59, 6.59, 14.2], [2.64, 10.11, 14.43], [2.01, 4.27, 14.46], [0.19, 3.32, 14.49], [2.6, 0.67, 14.78], [3.55, 11.69, 14.96], [0.76, 10.55, 15.09], [5.39, 8.1, 15.26], [2.99, 5.45, 15.55], [4.8, 4.5, 15.59], [5.43, 12.12, 15.61], [0.8, 2.18, 15.85], [2.98, 9.07, 15.96], [1.57, 6.56, 16.22], [4.36, 0.3, 16.54], [1.22, 12.99, 16.64], [4.02, 6.73, 16.97], [2.61, 4.22, 17.23], [4.79, 11.11, 17.34], [0.15, 1.17, 17.57], [0.78, 8.79, 17.6], [2.6, 7.84, 17.63], [0.2, 5.19, 17.92], [4.83, 2.74, 18.1], [2.04, 1.6, 18.23], [2.99, 12.62, 18.41], [5.39, 9.97, 18.69], [3.58, 9.02, 18.73], [2.95, 3.18, 18.76], [2.0, 6.7, 18.99], [5.4, 0.13, 19.1], [1.23, 11.08, 19.36], [4.02, 4.82, 19.68], [1.57, 4.04, 19.79], [4.36, 11.25, 20.11], [0.16, 8.74, 20.37], [3.59, 2.17, 20.49], [2.62, 5.66, 20.72], [2.04, 13.28, 20.77], [0.21, 12.36, 20.75], [2.64, 9.69, 21.07], [3.55, 7.24, 21.26], [0.7, 6.11, 21.37], [5.35, 3.67, 21.55], [2.99, 1.04, 21.86], [4.86, 0.1, 21.81], [5.43, 7.71, 21.89], [0.89, 11.22, 22.12], [2.83, 4.62, 22.23], [1.49, 2.05, 22.49], [4.43, 9.32, 22.89], [1.3, 8.52, 22.83], [3.93, 2.35, 23.25], [2.99, 13.41, 23.65], [4.69, 6.8, 23.74], [0.28, 10.2, 23.78], [0.56, 4.28, 23.89], [2.43, 3.35, 23.96], [0.08, 0.75, 24.13], [4.96, 11.7, 24.43], [2.33, 10.63, 24.4], [2.85, 8.17, 24.8], [5.2, 5.52, 24.94], [3.44, 4.55, 24.9], [3.04, 12.18, 25.07], [1.68, 2.32, 25.31], [0.48, 9.16, 25.3], [1.18, 6.33, 25.64], [1.45, 12.92, 25.73], [3.31, 2.15, 50.27], [1.32, 2.15, 50.61], [0.73, 0.46, 49.51], [4.19, 0.47, 49.39], [3.5, 3.83, 47.32], [1.37, 3.83, 47.4], [0.74, 2.15, 46.26], [4.19, 2.15, 46.23], [3.52, 2.15, 44.2], [1.38, 2.16, 44.21], [0.73, 0.47, 43.08], [4.17, 0.47, 43.06], [3.52, 3.84, 41.03], [1.38, 3.84, 41.04], [0.73, 2.15, 39.9], [4.17, 2.16, 39.89], [3.52, 2.15, 37.85], [1.38, 2.16, 37.86], [0.73, 0.47, 36.73], [4.17, 0.47, 36.72], [3.52, 3.84, 34.68], [1.38, 3.84, 34.69], [0.73, 2.15, 33.56], [4.17, 2.16, 33.54], [3.57, 2.17, 31.46], [1.43, 2.16, 31.55], [0.71, 0.49, 30.44], [4.16, 0.45, 30.33], [3.74, 3.79, 28.09], [1.61, 3.78, 28.38], [0.81, 2.14, 27.27], [4.32, 2.04, 27.05], [3.31, 5.51, 50.27], [1.32, 5.51, 50.61], [0.73, 3.83, 49.51], [4.19, 3.83, 49.39], [3.5, 7.2, 47.32], [1.37, 7.2, 47.4], [0.74, 5.52, 46.26], [4.19, 5.52, 46.23], [3.52, 5.52, 44.2], [1.38, 5.52, 44.21], [0.73, 3.84, 43.08], [4.17, 3.84, 43.06], [3.52, 7.2, 41.03], [1.38, 7.2, 41.04], [0.73, 5.52, 39.9], [4.17, 5.52, 39.89], [3.52, 5.52, 37.85], [1.38, 5.52, 37.86], [0.73, 3.84, 36.73], [4.17, 3.84, 36.72], [3.52, 7.2, 34.68], [1.38, 7.2, 34.69], [0.73, 5.52, 33.56], [4.17, 5.52, 33.54], [3.57, 5.47, 31.48], [1.43, 5.5, 31.54], [0.8, 3.81, 30.4], [4.25, 3.83, 30.26], [3.58, 7.17, 28.34], [1.45, 7.37, 28.52], [0.93, 5.58, 27.63], [4.46, 5.57, 27.07], [3.31, 8.88, 50.27], [1.32, 8.88, 50.61], [0.73, 7.2, 49.51], [4.19, 7.2, 49.39], [3.5, 10.56, 47.32], [1.37, 10.56, 47.4], [0.74, 8.88, 46.26], [4.19, 8.88, 46.23], [3.52, 8.89, 44.2], [1.38, 8.89, 44.21], [0.73, 7.2, 43.08], [4.17, 7.2, 43.06], [3.52, 10.57, 41.03], [1.38, 10.57, 41.04], [0.73, 8.88, 39.9], [4.17, 8.89, 39.89], [3.52, 8.89, 37.85], [1.38, 8.89, 37.86], [0.73, 7.2, 36.73], [4.17, 7.2, 36.72], [3.52, 10.57, 34.68], [1.38, 10.57, 34.69], [0.73, 8.88, 33.56], [4.17, 8.89, 33.54], [3.51, 8.9, 31.5], [1.38, 8.94, 31.55], [0.74, 7.22, 30.52], [4.19, 7.19, 30.4], [3.34, 10.53, 28.27], [1.21, 10.58, 28.35], [0.43, 8.86, 27.37], [3.92, 8.85, 27.15], [3.31, 12.25, 50.27], [1.32, 12.24, 50.61], [0.73, 10.56, 49.51], [4.19, 10.56, 49.39], [3.5, 0.47, 47.32], [1.37, 0.47, 47.4], [0.74, 12.25, 46.26], [4.19, 12.25, 46.23], [3.52, 12.25, 44.2], [1.38, 12.25, 44.21], [0.73, 10.57, 43.08], [4.17, 10.57, 43.06], [3.52, 0.47, 41.03], [1.38, 0.47, 41.04], [0.73, 12.25, 39.9], [4.17, 12.25, 39.89], [3.52, 12.25, 37.85], [1.38, 12.25, 37.86], [0.73, 10.57, 36.73], [4.17, 10.57, 36.72], [3.52, 0.47, 34.68], [1.38, 0.47, 34.69], [0.73, 12.25, 33.56], [4.17, 12.25, 33.54], [3.49, 12.26, 31.5], [1.36, 12.25, 31.53], [0.65, 10.58, 30.41], [4.09, 10.58, 30.31], [3.49, 0.51, 28.25], [1.37, 0.46, 28.44], [0.45, 12.29, 27.42], [3.94, 12.22, 26.99]], "largest_force_eV_per_A": 0.013}, "notes_on_the_results": {"warnings": ["SrNb₂O₆'s bare levels, and so the dipole, are those of its partly filled plane, and may be far from a real surface's. So may the line-up, where the crystals hardly bond.", "r²SCAN all but closes InN's gap, so its edges are less sure."]}, "run_times": ["structure search with the learned potential PET-MAD and D3 (236 atoms): 521 s on 16 vCPUs (AMD EPYC).", "r²SCAN+rVV10 potentials and edges of a bulk crystal in our DFT code, 2 runs (4 to 36 atoms): 4 to 17 s each on 16 vCPUs (AMD EPYC).", "HSE06 band edges of a bulk crystal in our DFT code (36 atoms): 12 s on 60 vCPUs (AMD EPYC).", "HSE06 band edges of a bulk crystal in our DFT code (4 atoms): 6 s on 16 vCPUs (AMD EPYC).", "r²SCAN+rVV10 relaxation of a slab in our DFT code, 3 runs (108 to 236 atoms): 114 to 1,041 s each on 16 vCPUs (AMD EPYC, Intel Xeon).", "r²SCAN+rVV10 single point of a slab in our DFT code, 3 runs (108 to 236 atoms): 113 to 732 s each on 16 vCPUs (Intel Xeon)."]}